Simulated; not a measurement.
{"material": "Fm-3m BaSe(100) on Pca2₁ HfO₂(100)", "family": "junctions of semiconductors and insulators", "design": {"substrate": "HfO2 Pca2_1", "film": "BaSe", "fit": 1}, "method": "One abrupt interface between two stoichiometric slabs in vacuum, at 0 K, with the film strained to the substrate. Indices are on the axes of each space group's standard setting. Each crystal was relaxed beforehand in r²SCAN+rVV10 in VASP. The learned potential PET-MAD ranked its faces and endings, and with D3 chose the arrangement, and but for magnetic metals and some other magnets set the film's thinning and inner displacements and each slab's far face, which DFT holds as they are. r²SCAN+rVV10 in our DFT code (PAW, 480 eV, dipole correction) relaxed up to 6 Å on each side of the interface, and the same atoms of each slab alone, for up to three pairs of endings. The values are those of the pair with the highest work of separation less the cost of its two cuts, which is the potential's less what the bare slabs gain in DFT. Band edges are those of the unstrained bulk crystals in HSE06, plus any spin–orbit shift from r²SCAN in VASP, lined up by the atoms' potentials in each slab's middle, and followed to the interface along any field there.", "check_against_measurements": {"summary": "The valence offsets were compared with published measurements on 103 pairs, whatever face was measured, and the conduction offsets on 40, many of them derived from measured gaps. They were 0.91 and 0.93 eV off (root mean square). Half of the valence offsets were within 0.38 eV, but 19 missed by over 1 eV, and the worst by 3.9 eV. Sorted afterwards, those with a face that is said to be made neutral by a partly filled plane, or with a warning of a field, did no better than predicting no change, and those with a gap of over 6 eV were about 1.2 eV off. The work and the dipole are unchecked. About a fifth of the library was added after this comparison: most of its magnets, ordered alloys and semimetals, every crystal of over 24 atoms, and those with Pr, Nd or a noble gas.", "properties": {"valence offset": {"bar": "missed, with a mean error in a change of 0.92 eV, against a bar of 0.35 and 1.76 for predicting no change", "least_change_taken_as_resolved": "0.95 eV"}, "conduction offset": {"bar": "missed, with a mean error in a change of 0.70 eV, against a bar of 0.35 and 1.42 for predicting no change", "least_change_taken_as_resolved": "0.95 eV"}}}, "known_limit": "Our DFT code often warns that a k-mesh, which is shifted off Γ, lacks the crystal's symmetry. For 107 bulk crystals with that warning, the HSE06 gaps were within 0.1 eV of VASP's. Its effect on the slabs is untested.", "warnings": ["Nothing tests how far the two crystals would react in time, or whether this interface could be grown. Other faces, endings or oxygen contents can give very different values."], "caution": "Some of these results are doubtful; see the notes after them.", "substrate": {"formula": "HfO2", "space_group": "Pca2_1", "lattice_lengths_A": [5.223, 5.015, 5.037], "face": "(100)", "cells_in_the_ending": 1, "outer_planes_before_relaxing": "O, O at 0.5 Å, Hf at 1.1 Å, Hf at 1.4 Å (the cut goes through a plane of O₂, and leaves it partly filled, with O)", "on_the_relaxed_bare_face": "each element's outermost atom lies at a depth of 0.0 Å for O and 0.9 Å for Hf", "hse06_gap_eV": 6.04, "r2scan_rvv10_gap_without_spin_orbit_coupling_eV": 4.95, "spin_orbit_coupling_included": true, "bare_ionisation_energy_eV": 8.8, "bare_electron_affinity_eV": 2.76}, "film": {"formula": "BaSe", "space_group": "Fm-3m", "lattice_lengths_A": [6.609, 6.609, 6.609], "face": "(100)", "cells_in_the_ending": 1, "outer_planes_before_relaxing": "BaSe, BaSe at 3.3 Å", "on_the_relaxed_bare_face": "each element's outermost atom lies at a depth of 0.0 Å for Se and 0.0 Å for Ba", "note": "The lattice lengths are the unstrained crystal's, and the bare levels the strained film's.", "hse06_gap_eV": 2.67, "r2scan_rvv10_gap_without_spin_orbit_coupling_eV": 2.31, "spin_orbit_coupling_included": true, "bare_ionisation_energy_eV": 4.56, "bare_electron_affinity_eV": 1.89}, "fit": "5 cells of BaSe(100) on 4 of HfO₂(100), with [031] along [010], in 101.0 Å² and 228 atoms; the film is strained by −3.6% and −4.0% in the plane and +1.3% along its normal", "values": {"valence_offset_eV": 2.89, "conduction_offset_eV": -0.48, "work_of_separation_J_per_m2": 0.66, "shortest_distance_across_A": 2.71, "interface_dipole_eV": -1.36, "alignment": "straddling (type I), with the lower conduction edge in BaSe and the higher valence edge in BaSe"}, "standard_errors": {}, "definitions": {"valence_offset_eV": "The film's valence edge less the substrate's.", "conduction_offset_eV": "The film's conduction edge less the substrate's.", "work_of_separation_J_per_m2": "The energy to part the interface into two relaxed slabs, with the film still strained.", "shortest_distance_across_A": "The shortest distance between an atom of the substrate and one of the film.", "interface_dipole_eV": "How far joining raises the film's levels against the substrate's, from where a common vacuum level puts them."}, "search": ["the learned potential PET-MAD, with D3's dispersion, relaxed 32 placings, and has a work of separation of 0.75 J/m² for this one", "HfO₂ ends, before relaxing and in one cell of its face, in O, O at 0.5 Å, Hf at 1.1 Å, Hf at 1.4 Å (the cut goes through a plane of O₂, and leaves it partly filled, with O)", "BaSe ends, before relaxing and in one cell of its face, in BaSe, BaSe at 3.3 Å"], "other_endings": [], "bonding": "shortest distance across 2.71 Å (Ba–O, the film's atom first); contacts within 1.17 times their covalent radii and 0.7 Å of both atoms' shortest: Ba–O 6.9 per nm² at 2.71–3.08 Å, Se–Hf 3.0 per nm² at 2.77–3.29 Å, Ba–Hf 1.0 per nm² at 3.63 Å", "structure": {"cell_A": [[10.029, 0.0, 0.0], [0.0, 10.074, 0.0], [0.0, 0.0, 50.4]], "symbols": "O O Hf Hf O O O O Hf Hf O O O O Hf Hf O O O O Hf Hf O O O O Hf Hf O O O O Hf Hf O O O O Hf Hf O O O O Hf Hf O O O O Hf Hf O O O O Hf Hf O O O O Hf Hf O O O O Hf Hf O O O O Hf Hf O O O O Hf Hf O O O O Hf Hf O O O O Hf Hf O O O O Hf Hf O O O O Hf Hf O O O O Hf Hf O O O O Hf Hf O O O O Hf Hf O O O O Hf Hf O O O O Hf Hf O O O O Hf Hf O O O O Hf Hf O O O O Hf Hf O O O O Hf Hf O O O O Hf Hf O O Ba Se Ba Se Ba Se Ba Se Ba Se Ba Se Ba Se Ba Se Ba Se Ba Se Ba Se Ba Se Ba Se Ba Se Ba Se Ba Se Ba Se Ba Se Ba Se Ba Se Ba Se Ba Se Ba Se Ba Se Ba Se Ba Se Ba Se Ba Se Ba Se Ba Se", "substrate_atoms": 168, "positions_from_the_learned_potential_A": [[5.03, 3.82, 6.62], [2.46, 1.13, 6.8], [1.2, 2.53, 7.55], [3.79, 10.03, 7.73], [2.72, 3.43, 8.42], [0.08, 1.29, 8.67], [0.11, 3.79, 9.21], [2.74, 0.84, 9.54], [3.82, 2.52, 10.14], [1.18, 10.05, 10.47], [2.18, 3.27, 11.04], [4.83, 1.26, 11.46], [4.82, 3.77, 11.76], [2.15, 0.69, 12.25], [1.17, 2.52, 12.77], [3.85, 0.0, 13.11], [2.87, 3.21, 13.63], [0.2, 1.26, 14.17], [0.2, 3.78, 14.33], [2.87, 0.69, 14.86], [3.85, 2.52, 15.38], [1.17, 0.0, 15.72], [2.15, 3.21, 16.24], [4.81, 1.26, 16.78], [4.81, 3.78, 16.94], [2.15, 0.69, 17.48], [1.17, 2.52, 17.99], [3.85, 0.0, 18.33], [2.87, 3.21, 18.85], [0.17, 1.27, 19.33], [0.18, 3.82, 19.73], [2.79, 0.79, 20.04], [3.81, 2.46, 20.67], [1.14, 0.14, 21.0], [2.41, 3.65, 21.68], [5.02, 1.17, 21.85], [4.98, 3.65, 22.36], [2.45, 1.2, 22.57], [1.24, 2.62, 23.41], [3.77, 10.03, 23.31], [2.75, 3.65, 24.39], [0.2, 1.27, 24.49], [5.03, 8.85, 6.62], [2.46, 6.16, 6.8], [1.2, 7.57, 7.55], [3.79, 4.99, 7.73], [2.72, 8.47, 8.42], [0.08, 6.32, 8.67], [0.11, 8.83, 9.21], [2.74, 5.88, 9.54], [3.82, 7.55, 10.14], [1.18, 5.01, 10.47], [2.18, 8.31, 11.04], [4.83, 6.3, 11.46], [4.82, 8.81, 11.76], [2.15, 5.73, 12.25], [1.17, 7.56, 12.77], [3.85, 5.04, 13.11], [2.87, 8.25, 13.63], [0.2, 6.3, 14.17], [0.2, 8.82, 14.33], [2.87, 5.73, 14.86], [3.85, 7.56, 15.38], [1.17, 5.04, 15.72], [2.15, 8.25, 16.24], [4.81, 6.3, 16.78], [4.81, 8.82, 16.94], [2.15, 5.73, 17.48], [1.17, 7.56, 17.99], [3.85, 5.04, 18.33], [2.87, 8.25, 18.85], [0.16, 6.31, 19.33], [0.18, 8.86, 19.72], [2.78, 5.85, 20.06], [3.82, 7.53, 20.64], [1.14, 5.18, 21.01], [2.34, 8.62, 21.64], [4.95, 6.19, 21.84], [4.91, 8.68, 22.33], [2.29, 6.15, 22.68], [1.19, 7.69, 23.36], [3.73, 4.96, 23.27], [2.48, 8.93, 24.34], [9.85, 6.74, 24.52], [0.01, 3.82, 6.62], [7.48, 1.13, 6.8], [6.22, 2.53, 7.55], [8.81, 10.03, 7.73], [7.73, 3.43, 8.42], [5.1, 1.29, 8.67], [5.12, 3.79, 9.21], [7.75, 0.84, 9.54], [8.83, 2.52, 10.14], [6.19, 10.05, 10.47], [7.19, 3.27, 11.04], [9.85, 1.26, 11.46], [9.84, 3.77, 11.76], [7.16, 0.69, 12.25], [6.18, 2.52, 12.77], [8.86, 0.0, 13.11], [7.88, 3.21, 13.63], [5.22, 1.26, 14.17], [5.22, 3.78, 14.33], [7.88, 0.69, 14.86], [8.86, 2.52, 15.38], [6.18, 0.0, 15.72], [7.16, 3.21, 16.24], [9.83, 1.26, 16.78], [9.83, 3.78, 16.94], [7.16, 0.69, 17.48], [6.18, 2.52, 17.99], [8.86, 0.0, 18.33], [7.88, 3.21, 18.85], [5.2, 1.24, 19.35], [5.2, 3.75, 19.66], [7.89, 0.68, 20.13], [8.83, 2.47, 20.58], [6.26, 9.94, 20.95], [7.33, 3.25, 21.64], [0.12, 1.69, 21.84], [0.0, 4.16, 22.78], [7.48, 0.81, 22.84], [6.24, 2.31, 23.34], [8.72, 9.99, 24.05], [7.43, 3.43, 24.49], [5.06, 0.97, 24.42], [0.01, 8.85, 6.62], [7.48, 6.16, 6.8], [6.22, 7.57, 7.55], [8.81, 4.99, 7.73], [7.73, 8.47, 8.42], [5.1, 6.32, 8.67], [5.12, 8.83, 9.21], [7.75, 5.88, 9.54], [8.83, 7.55, 10.14], [6.19, 5.01, 10.47], [7.19, 8.31, 11.04], [9.85, 6.3, 11.46], [9.84, 8.81, 11.76], [7.16, 5.73, 12.25], [6.18, 7.56, 12.77], [8.86, 5.04, 13.11], [7.88, 8.25, 13.63], [5.22, 6.3, 14.17], [5.22, 8.82, 14.33], [7.88, 5.73, 14.86], [8.86, 7.56, 15.38], [6.18, 5.04, 15.72], [7.16, 8.25, 16.24], [9.83, 6.3, 16.78], [9.83, 8.82, 16.94], [7.16, 5.73, 17.48], [6.18, 7.56, 17.99], [8.86, 5.04, 18.33], [7.88, 8.25, 18.85], [5.2, 6.28, 19.35], [5.21, 8.79, 19.64], [7.88, 5.73, 20.13], [8.82, 7.53, 20.59], [6.26, 4.91, 20.97], [7.27, 8.25, 21.63], [0.04, 6.66, 21.86], [9.93, 9.17, 22.67], [7.37, 5.76, 22.92], [6.17, 7.3, 23.34], [8.81, 4.99, 24.08], [7.22, 8.58, 24.43], [4.74, 6.23, 24.43], [0.47, 4.07, 43.77], [1.48, 1.05, 43.78], [1.47, 1.05, 40.48], [0.47, 4.07, 40.48], [0.47, 4.07, 37.13], [1.47, 1.05, 37.13], [1.47, 1.05, 33.78], [0.47, 4.07, 33.78], [0.48, 4.07, 30.38], [1.43, 1.08, 30.41], [1.53, 0.96, 26.83], [0.24, 4.09, 26.38], [2.48, 8.1, 43.77], [3.48, 5.08, 43.78], [3.48, 5.08, 40.48], [2.48, 8.1, 40.48], [2.47, 8.1, 37.13], [3.48, 5.08, 37.13], [3.48, 5.08, 33.78], [2.47, 8.1, 33.78], [2.51, 8.12, 30.46], [3.45, 5.07, 30.45], [3.52, 5.08, 26.87], [2.52, 8.04, 27.38], [6.49, 6.09, 43.77], [7.5, 3.07, 43.78], [7.49, 3.06, 40.48], [6.49, 6.09, 40.48], [6.49, 6.09, 37.13], [7.49, 3.07, 37.13], [7.49, 3.07, 33.78], [6.49, 6.09, 33.78], [6.46, 6.09, 30.35], [7.52, 3.06, 30.49], [7.36, 3.05, 27.13], [6.61, 6.09, 27.14], [8.5, 0.04, 43.77], [9.5, 7.1, 43.78], [9.5, 7.09, 40.48], [8.5, 0.04, 40.48], [8.49, 0.04, 37.13], [9.49, 7.1, 37.13], [9.49, 7.1, 33.78], [8.49, 0.04, 33.78], [8.49, 0.03, 30.36], [9.5, 7.08, 30.51], [9.57, 7.12, 27.16], [8.51, 0.05, 26.9], [4.49, 2.06, 43.77], [5.49, 9.11, 43.78], [5.49, 9.11, 40.48], [4.49, 2.06, 40.48], [4.48, 2.06, 37.13], [5.48, 9.11, 37.13], [5.48, 9.11, 33.78], [4.48, 2.06, 33.78], [4.46, 2.04, 30.47], [5.53, 9.11, 30.47], [5.47, 9.15, 26.71], [4.41, 2.08, 27.39]], "relaxed_positions_A": [[5.03, 3.82, 6.62], [2.46, 1.13, 6.8], [1.2, 2.53, 7.55], [3.79, 10.03, 7.73], [2.72, 3.43, 8.42], [0.08, 1.29, 8.67], [0.11, 3.79, 9.21], [2.74, 0.84, 9.54], [3.82, 2.52, 10.14], [1.18, 10.05, 10.47], [2.18, 3.27, 11.04], [4.83, 1.26, 11.46], [4.82, 3.77, 11.76], [2.15, 0.69, 12.25], [1.17, 2.52, 12.77], [3.85, 0.0, 13.11], [2.87, 3.21, 13.63], [0.2, 1.26, 14.17], [0.2, 3.78, 14.33], [2.87, 0.69, 14.86], [3.85, 2.52, 15.38], [1.17, 0.0, 15.72], [2.15, 3.21, 16.24], [4.81, 1.26, 16.78], [4.81, 3.78, 16.94], [2.15, 0.69, 17.48], [1.17, 2.52, 17.99], [3.85, 0.0, 18.33], [2.87, 3.21, 18.85], [0.17, 1.26, 19.31], [0.18, 3.81, 19.71], [2.8, 0.78, 20.03], [3.82, 2.46, 20.68], [1.16, 0.13, 21.01], [2.42, 3.65, 21.66], [5.01, 1.15, 21.83], [4.99, 3.62, 22.35], [2.45, 1.2, 22.55], [1.21, 2.61, 23.44], [3.76, 10.02, 23.3], [2.78, 3.6, 24.36], [0.21, 1.21, 24.45], [5.03, 8.85, 6.62], [2.46, 6.16, 6.8], [1.2, 7.57, 7.55], [3.79, 4.99, 7.73], [2.72, 8.47, 8.42], [0.08, 6.32, 8.67], [0.11, 8.83, 9.21], [2.74, 5.88, 9.54], [3.82, 7.55, 10.14], [1.18, 5.01, 10.47], [2.18, 8.31, 11.04], [4.83, 6.3, 11.46], [4.82, 8.81, 11.76], [2.15, 5.73, 12.25], [1.17, 7.56, 12.77], [3.85, 5.04, 13.11], [2.87, 8.25, 13.63], [0.2, 6.3, 14.17], [0.2, 8.82, 14.33], [2.87, 5.73, 14.86], [3.85, 7.56, 15.38], [1.17, 5.04, 15.72], [2.15, 8.25, 16.24], [4.81, 6.3, 16.78], [4.81, 8.82, 16.94], [2.15, 5.73, 17.48], [1.17, 7.56, 17.99], [3.85, 5.04, 18.33], [2.87, 8.25, 18.85], [0.16, 6.3, 19.31], [0.19, 8.85, 19.69], [2.79, 5.85, 20.05], [3.83, 7.52, 20.64], [1.15, 5.16, 21.01], [2.35, 8.61, 21.62], [4.94, 6.16, 21.81], [4.91, 8.66, 22.32], [2.29, 6.13, 22.67], [1.18, 7.68, 23.34], [3.73, 4.93, 23.27], [2.47, 8.92, 24.31], [9.83, 6.76, 24.5], [0.01, 3.82, 6.62], [7.48, 1.13, 6.8], [6.22, 2.53, 7.55], [8.81, 10.03, 7.73], [7.73, 3.43, 8.42], [5.1, 1.29, 8.67], [5.12, 3.79, 9.21], [7.75, 0.84, 9.54], [8.83, 2.52, 10.14], [6.19, 10.05, 10.47], [7.19, 3.27, 11.04], [9.85, 1.26, 11.46], [9.84, 3.77, 11.76], [7.16, 0.69, 12.25], [6.18, 2.52, 12.77], [8.86, 0.0, 13.11], [7.88, 3.21, 13.63], [5.22, 1.26, 14.17], [5.22, 3.78, 14.33], [7.88, 0.69, 14.86], [8.86, 2.52, 15.38], [6.18, 0.0, 15.72], [7.16, 3.21, 16.24], [9.83, 1.26, 16.78], [9.83, 3.78, 16.94], [7.16, 0.69, 17.48], [6.18, 2.52, 17.99], [8.86, 0.0, 18.33], [7.88, 3.21, 18.85], [5.21, 1.25, 19.32], [5.2, 3.76, 19.65], [7.9, 0.67, 20.12], [8.84, 2.46, 20.58], [6.29, 9.92, 20.97], [7.32, 3.21, 21.62], [0.13, 1.68, 21.83], [-0.02, 4.15, 22.75], [7.47, 0.78, 22.82], [6.24, 2.28, 23.35], [8.72, 9.94, 24.04], [7.43, 3.4, 24.46], [5.07, 0.94, 24.4], [0.01, 8.85, 6.62], [7.48, 6.16, 6.8], [6.22, 7.57, 7.55], [8.81, 4.99, 7.73], [7.73, 8.47, 8.42], [5.1, 6.32, 8.67], [5.12, 8.83, 9.21], [7.75, 5.88, 9.54], [8.83, 7.55, 10.14], [6.19, 5.01, 10.47], [7.19, 8.31, 11.04], [9.85, 6.3, 11.46], [9.84, 8.81, 11.76], [7.16, 5.73, 12.25], [6.18, 7.56, 12.77], [8.86, 5.04, 13.11], [7.88, 8.25, 13.63], [5.22, 6.3, 14.17], [5.22, 8.82, 14.33], [7.88, 5.73, 14.86], [8.86, 7.56, 15.38], [6.18, 5.04, 15.72], [7.16, 8.25, 16.24], [9.83, 6.3, 16.78], [9.83, 8.82, 16.94], [7.16, 5.73, 17.48], [6.18, 7.56, 17.99], [8.86, 5.04, 18.33], [7.88, 8.25, 18.85], [5.2, 6.29, 19.32], [5.21, 8.8, 19.63], [7.9, 5.73, 20.12], [8.84, 7.53, 20.6], [6.29, 4.89, 20.99], [7.26, 8.21, 21.61], [0.05, 6.63, 21.83], [9.92, 9.14, 22.61], [7.35, 5.73, 22.89], [6.15, 7.27, 23.35], [8.81, 4.97, 24.09], [7.22, 8.54, 24.39], [4.72, 6.21, 24.41], [0.49, 4.05, 43.76], [1.5, 1.03, 43.78], [1.49, 1.03, 40.48], [0.49, 4.05, 40.48], [0.49, 4.05, 37.12], [1.49, 1.03, 37.12], [1.49, 1.03, 33.77], [0.49, 4.05, 33.77], [0.5, 4.05, 30.48], [1.44, 1.05, 30.33], [1.56, 0.93, 26.86], [0.26, 4.04, 26.24], [2.5, 8.08, 43.76], [3.5, 5.06, 43.78], [3.5, 5.06, 40.48], [2.5, 8.08, 40.48], [2.49, 8.08, 37.12], [3.5, 5.06, 37.12], [3.5, 5.06, 33.77], [2.49, 8.08, 33.77], [2.53, 8.1, 30.48], [3.48, 5.05, 30.38], [3.56, 5.05, 26.89], [2.54, 8.0, 27.37], [6.51, 6.07, 43.76], [7.52, 3.04, 43.78], [7.51, 3.04, 40.48], [6.51, 6.06, 40.48], [6.51, 6.06, 37.12], [7.51, 3.04, 37.12], [7.51, 3.04, 33.77], [6.51, 6.06, 33.77], [6.48, 6.06, 30.37], [7.54, 3.03, 30.46], [7.41, 3.01, 27.16], [6.66, 6.05, 27.04], [8.52, 0.02, 43.76], [9.52, 7.07, 43.78], [9.52, 7.07, 40.48], [8.52, 0.02, 40.48], [8.51, 0.02, 37.12], [9.51, 7.07, 37.12], [9.51, 7.07, 33.77], [8.51, 0.02, 33.77], [8.51, 0.0, 30.42], [9.52, 7.05, 30.47], [9.6, 7.08, 27.18], [8.54, 0.01, 26.83], [4.51, 2.04, 43.76], [5.51, 9.09, 43.78], [5.51, 9.09, 40.48], [4.51, 2.03, 40.48], [4.5, 2.03, 37.12], [5.5, 9.09, 37.12], [5.5, 9.09, 33.77], [4.5, 2.03, 33.77], [4.48, 2.02, 30.48], [5.55, 9.08, 30.37], [5.48, 9.11, 26.78], [4.45, 2.06, 27.37]], "largest_force_eV_per_A": 0.047}, "notes_on_the_results": {"warnings": ["HfO₂'s bare levels, and so the dipole, are those of its partly filled plane, and may be far from a real surface's. So may the line-up, where the crystals hardly bond.", "In the slab of BaSe, the elements' potentials have shifted from the bulk's by amounts that differ by 0.29 eV, and their mean places its edges."]}, "run_times": ["structure search with the learned potential PET-MAD and D3 (228 atoms): 414 s on 16 vCPUs (Intel Xeon).", "r²SCAN+rVV10 potentials and edges of a bulk crystal in our DFT code, 2 runs (2 to 12 atoms): 7 to 10 s each on 16 vCPUs (Intel Xeon).", "HSE06 band edges of a bulk crystal in our DFT code, 2 runs (2 to 12 atoms): 6 to 11 s each on 16 vCPUs (AMD EPYC).", "r²SCAN+rVV10 relaxation of a slab in our DFT code, 3 runs (60 to 228 atoms): 47 to 942 s each on 16 vCPUs (AMD EPYC, Intel Xeon).", "r²SCAN+rVV10 single point of a slab in our DFT code, 3 runs (60 to 228 atoms): 14 to 336 s each on 16 vCPUs (AMD EPYC)."]}